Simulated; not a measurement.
{"material": "F-43m CdSe(110) on Pnnm PtO₂(010)", "family": "junctions of semiconductors and insulators", "design": {"substrate": "PtO2", "film": "CdSe F-43m", "fit": 1}, "method": "One abrupt interface between two stoichiometric slabs in vacuum, at 0 K, with the film strained to the substrate. Indices are on the axes of each space group's standard setting. Each crystal was relaxed beforehand in r²SCAN+rVV10 in VASP. The learned potential PET-MAD ranked its faces and endings, and with D3 chose the arrangement, and but for magnetic metals and some other magnets set the film's thinning and inner displacements and each slab's far face, which DFT holds as they are. r²SCAN+rVV10 in our DFT code (PAW, 480 eV, dipole correction) relaxed up to 6 Å on each side of the interface, and the same atoms of each slab alone, for up to three pairs of endings. The values are those of the pair with the highest work of separation less the cost of its two cuts, which is the potential's less what the bare slabs gain in DFT. Band edges are those of the unstrained bulk crystals in HSE06, plus any spin–orbit shift from r²SCAN in VASP, lined up by the atoms' potentials in each slab's middle, and followed to the interface along any field there.", "check_against_measurements": {"summary": "The valence offsets were compared with published measurements on 103 pairs, whatever face was measured, and the conduction offsets on 40, many of them derived from measured gaps. They were 0.91 and 0.93 eV off (root mean square). Half of the valence offsets were within 0.38 eV, but 19 missed by over 1 eV, and the worst by 3.9 eV. Sorted afterwards, those with a face that is said to be made neutral by a partly filled plane, or with a warning of a field, did no better than predicting no change, and those with a gap of over 6 eV were about 1.2 eV off. The work and the dipole are unchecked. About a fifth of the library was added after this comparison: most of its magnets, ordered alloys and semimetals, every crystal of over 24 atoms, and those with Pr, Nd or a noble gas.", "properties": {"valence offset": {"bar": "missed, with a mean error in a change of 0.92 eV, against a bar of 0.35 and 1.76 for predicting no change", "least_change_taken_as_resolved": "0.95 eV"}, "conduction offset": {"bar": "missed, with a mean error in a change of 0.70 eV, against a bar of 0.35 and 1.42 for predicting no change", "least_change_taken_as_resolved": "0.95 eV"}}}, "known_limit": "Our DFT code often warns that a k-mesh, which is shifted off Γ, lacks the crystal's symmetry. For 107 bulk crystals with that warning, the HSE06 gaps were within 0.1 eV of VASP's. Its effect on the slabs is untested.", "warnings": ["Nothing tests how far the two crystals would react in time, or whether this interface could be grown. Other faces, endings or oxygen contents can give very different values."], "caution": "Some of these results are doubtful; see the notes after them.", "substrate": {"formula": "PtO2", "space_group": "Pnnm", "lattice_lengths_A": [4.501, 4.525, 3.154], "face": "(010)", "cells_in_the_ending": 1, "outer_planes_before_relaxing": "O, Pt at 1.1 Å, O₂ at 2.2 Å (the cut goes through a plane of O₂, and leaves it partly filled, with O)", "on_the_relaxed_bare_face": "each element's outermost atom lies at a depth of 0.0 Å for O and 1.1 Å for Pt", "hse06_gap_eV": 2.11, "r2scan_rvv10_gap_without_spin_orbit_coupling_eV": 0.87, "spin_orbit_coupling_included": true, "bare_ionisation_energy_eV": 8.48, "bare_electron_affinity_eV": 6.36}, "film": {"formula": "CdSe", "space_group": "F-43m", "lattice_lengths_A": [6.111, 6.111, 6.111], "face": "(110)", "cells_in_the_ending": 1, "outer_planes_before_relaxing": "CdSe, CdSe at 2.2 Å", "on_the_relaxed_bare_face": "each element's outermost atom lies at a depth of 0.0 Å for Se and 0.7 Å for Cd", "note": "The lattice lengths are the unstrained crystal's, and the bare levels the strained film's.", "hse06_gap_eV": 1.39, "r2scan_rvv10_gap_without_spin_orbit_coupling_eV": 1.01, "spin_orbit_coupling_included": true, "bare_ionisation_energy_eV": 6.17, "bare_electron_affinity_eV": 4.78}, "fit": "1 cell of CdSe(110) on 2 of PtO₂(010), with [1-10] along [100], in 28.4 Å² and 82 atoms; the film is strained by +4.2% and +3.2% in the plane and −3.2% along its normal", "values": {"valence_offset_eV": 0.32, "conduction_offset_eV": -0.41, "work_of_separation_J_per_m2": 1.23, "shortest_distance_across_A": 2.14, "interface_dipole_eV": -1.99, "alignment": "straddling (type I), with the lower conduction edge in CdSe and the higher valence edge in CdSe"}, "standard_errors": {}, "definitions": {"valence_offset_eV": "The film's valence edge less the substrate's.", "conduction_offset_eV": "The film's conduction edge less the substrate's.", "work_of_separation_J_per_m2": "The energy to part the interface into two relaxed slabs, with the film still strained.", "shortest_distance_across_A": "The shortest distance between an atom of the substrate and one of the film.", "interface_dipole_eV": "How far joining raises the film's levels against the substrate's, from where a common vacuum level puts them."}, "search": ["the learned potential PET-MAD, with D3's dispersion, relaxed 32 placings, and has a work of separation of 1.09 J/m² for this one", "PtO₂ ends, before relaxing and in one cell of its face, in O, Pt at 1.1 Å, O₂ at 2.2 Å (the cut goes through a plane of O₂, and leaves it partly filled, with O)", "CdSe ends, before relaxing and in one cell of its face, in CdSe, CdSe at 2.2 Å"], "other_endings": [], "bonding": "shortest distance across 2.14 Å (Cd–O, the film's atom first); contacts within 1.17 times their covalent radii and 0.7 Å of both atoms' shortest: Cd–O 3.5 per nm² at 2.14 Å, Se–Pt 3.5 per nm² at 2.48 Å", "structure": {"cell_A": [[0.0, 4.501, 0.0], [-6.309, 0.0, 0.0], [0.0, 0.0, 60.48]], "symbols": "O Pt O O Pt O O Pt O O Pt O O Pt O O Pt O O Pt O O Pt O O Pt O O Pt O O Pt O O Pt O O Pt O O Pt O O Pt O O Pt O O Pt O O Pt O O Pt O O Pt O Cd Se Cd Se Cd Se Cd Se Cd Se Cd Se Cd Se Cd Se Cd Se Cd Se Cd Se", "substrate_atoms": 60, "positions_from_the_learned_potential_A": [[-3.16, 2.66, 7.89], [-1.58, 2.21, 8.98], [-3.16, 1.61, 10.07], [-1.58, 3.91, 10.03], [-3.16, 0.0, 11.2], [-1.58, 0.63, 12.28], [-3.15, 2.89, 12.37], [-1.58, 2.25, 13.44], [-3.15, 1.62, 14.53], [-1.58, 3.87, 14.62], [-3.15, 0.0, 15.71], [-1.58, 0.63, 16.79], [-3.15, 2.88, 16.88], [-1.58, 2.25, 17.97], [-3.15, 1.62, 19.05], [-1.58, 3.87, 19.15], [-3.15, 0.0, 20.23], [-1.58, 0.63, 21.31], [-3.15, 2.88, 21.41], [-1.58, 2.25, 22.49], [-3.15, 1.62, 23.58], [-1.58, 3.87, 23.67], [-3.15, 0.01, 24.74], [-1.58, 0.65, 25.81], [-3.16, 2.94, 25.97], [-1.57, 2.24, 27.0], [-3.16, 1.59, 28.05], [-1.58, 3.7, 28.31], [-3.2, 0.01, 29.19], [-1.65, 0.94, 30.02], [-0.0, 2.66, 7.89], [-4.73, 2.21, 8.98], [-0.0, 1.61, 10.07], [-4.73, 3.91, 10.03], [-0.0, 0.0, 11.2], [-4.73, 0.63, 12.28], [-0.0, 2.89, 12.37], [-4.73, 2.25, 13.44], [0.0, 1.62, 14.53], [-4.73, 3.87, 14.62], [0.0, 0.0, 15.71], [-4.73, 0.63, 16.79], [0.0, 2.88, 16.88], [-4.73, 2.25, 17.97], [0.0, 1.62, 19.05], [-4.73, 3.87, 19.15], [0.0, 0.0, 20.23], [-4.73, 0.63, 21.31], [0.0, 2.88, 21.41], [-4.73, 2.25, 22.49], [0.0, 1.62, 23.58], [-4.73, 3.87, 23.67], [-0.0, 0.01, 24.74], [-4.73, 0.65, 25.82], [-0.0, 2.92, 25.94], [-4.75, 2.24, 27.0], [-6.3, 1.47, 27.96], [-4.77, 3.55, 28.48], [-0.02, 4.48, 29.34], [-4.69, 0.74, 30.23], [-1.16, 1.36, 51.91], [-0.01, 3.61, 52.59], [-4.75, 3.61, 50.47], [-3.27, 1.36, 50.35], [-1.6, 1.35, 48.24], [-0.11, 3.6, 48.31], [-4.79, 3.59, 46.2], [-3.3, 1.34, 46.2], [-1.64, 1.34, 44.11], [-0.14, 3.59, 44.11], [-4.79, 3.59, 42.02], [-3.3, 1.34, 42.02], [-1.64, 1.34, 39.92], [-0.14, 3.59, 39.92], [-4.79, 3.59, 37.83], [-3.3, 1.34, 37.83], [-1.53, 1.34, 35.85], [-0.08, 3.6, 35.67], [-4.73, 3.71, 33.45], [-3.36, 1.42, 33.87], [-1.52, 1.05, 32.16], [-0.17, 3.32, 31.56]], "relaxed_positions_A": [[-3.16, 2.66, 7.89], [-1.58, 2.21, 8.98], [-3.16, 1.61, 10.07], [-1.58, 3.91, 10.03], [-3.16, 0.0, 11.2], [-1.58, 0.63, 12.28], [-3.15, 2.89, 12.37], [-1.58, 2.25, 13.44], [-3.15, 1.62, 14.53], [-1.58, 3.87, 14.62], [-3.15, 0.0, 15.71], [-1.58, 0.63, 16.79], [-3.15, 2.88, 16.88], [-1.58, 2.25, 17.97], [-3.15, 1.62, 19.05], [-1.58, 3.87, 19.15], [-3.15, 0.0, 20.23], [-1.58, 0.63, 21.31], [-3.15, 2.88, 21.41], [-1.58, 2.25, 22.49], [-3.15, 1.62, 23.58], [-1.58, 3.87, 23.67], [-3.15, 0.0, 24.75], [-1.58, 0.63, 25.81], [-3.16, 2.91, 25.95], [-1.57, 2.25, 26.99], [-3.15, 1.67, 28.07], [-1.6, 3.84, 28.18], [-3.25, 0.05, 29.15], [-1.67, 1.0, 29.98], [-0.0, 2.66, 7.89], [-4.73, 2.21, 8.98], [-0.0, 1.61, 10.07], [-4.73, 3.91, 10.03], [-0.0, 0.0, 11.2], [-4.73, 0.63, 12.28], [-0.0, 2.89, 12.37], [-4.73, 2.25, 13.44], [0.0, 1.62, 14.53], [-4.73, 3.87, 14.62], [0.0, 0.0, 15.71], [-4.73, 0.63, 16.79], [0.0, 2.88, 16.88], [-4.73, 2.25, 17.97], [0.0, 1.62, 19.05], [-4.73, 3.87, 19.15], [0.0, 0.0, 20.23], [-4.73, 0.63, 21.31], [0.0, 2.88, 21.41], [-4.73, 2.25, 22.49], [0.0, 1.62, 23.58], [-4.73, 3.87, 23.67], [0.0, -0.0, 24.75], [-4.72, 0.63, 25.83], [0.0, 2.89, 25.93], [-4.75, 2.25, 27.01], [-6.3, 1.52, 28.0], [-4.78, 3.53, 28.53], [-0.06, 4.48, 29.34], [-4.72, 0.7, 30.28], [-1.19, 1.4, 51.84], [-0.04, 3.65, 52.52], [-4.78, 3.65, 50.4], [-3.3, 1.4, 50.29], [-1.63, 1.39, 48.17], [-0.14, 3.64, 48.24], [-4.82, 3.63, 46.13], [-3.33, 1.38, 46.13], [-1.67, 1.38, 44.04], [-0.17, 3.63, 44.04], [-4.82, 3.63, 41.95], [-3.33, 1.38, 41.95], [-1.67, 1.38, 39.85], [-0.17, 3.63, 39.85], [-4.82, 3.63, 37.76], [-3.33, 1.38, 37.76], [-1.55, 1.38, 35.79], [-0.11, 3.64, 35.59], [-4.78, 3.78, 33.33], [-3.43, 1.48, 33.85], [-1.64, 0.98, 32.12], [-0.27, 3.27, 31.5]], "largest_force_eV_per_A": 0.054}, "notes_on_the_results": {"warnings": ["Alone, the slab of PtO₂ has states deep in its gap, as a face that isn't fully reconstructed does. Its bare levels, the dipole and the work may therefore be far from a real surface's, and so may the line-up where the crystals hardly bond."]}, "run_times": ["structure search with the learned potential PET-MAD and D3 (82 atoms): 190 s on 16 vCPUs (Intel Xeon).", "r²SCAN+rVV10 potentials and edges of a bulk crystal in our DFT code, 2 runs (2 to 6 atoms): 5 to 6 s each on 16 vCPUs (AMD EPYC, Intel Xeon).", "HSE06 band edges of a bulk crystal in our DFT code, 2 runs (2 to 6 atoms): 6 to 11 s each on 16 vCPUs (AMD EPYC, Intel Xeon).", "r²SCAN+rVV10 relaxation of a slab in our DFT code, 3 runs (22 to 82 atoms): 31 to 282 s each on 16 vCPUs (AMD EPYC, Intel Xeon).", "r²SCAN+rVV10 single point of a slab in our DFT code, 3 runs (22 to 82 atoms): 32 to 114 s each on 16 vCPUs (AMD EPYC)."]}